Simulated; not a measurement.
{"series": "Adsorption of the methylaluminium chlorides on Si(111), with one CH₃ on each top Si atom", "what_changes": "the number of Cl", "about": "These values are gathered from the members' own records, and the series may have further members that aren't given here. A pair of members is compared in the methods that have both. The methods disagree on it if two put it in opposite orders, each by more than any stated margin, and it's otherwise too close to tell if one is within that margin. Signs are counted likewise. A percentage is null where the mean size is within the margin. Agreement between methods doesn't show that they're right.", "quantities": [{"quantity": "adsorption energy, in eV", "methods_and_checks": ["Plane-wave PAW DFT, with one adsorbate in a periodic slab's cell. A learned potential proposed the poses, r²SCAN+rVV10 relaxed the best, and the other functionals took its lowest structure, which they relaxed again on metals and left as it was elsewhere, so another form may be lower in them. Each value is for the lowest structure found in which the adsorbate stays whole, counted from the clean slab and the free adsorbate, and is negative for binding. A member that reacted in every start, or in effect in its lowest structure, is missing. Reactions weren't searched for and no barrier was calculated, so a member with no remark on a lower product may be only metastable too. Members can also differ in their cell, as each one's coverage shows, and unlike surfaces in their slab's thickness and in how fully they're ended."], "members": [{"member": "AlMe3", "note": "0.9 per nm²; no bond to the surface; counted from the monomer, though its vapour can be largely dimers; its class is unchecked against measurements", "r²SCAN+rVV10": -0.46, "rev-vdW-DF2": -0.4, "RPBE-D3": -0.41, "HSE06-D3": -0.49, "ωB97M-V": -0.51}, {"member": "AlMe2Cl", "note": "0.9 per nm²; no bond to the surface; counted from the monomer, though its vapour can be largely dimers; its class is unchecked against measurements", "r²SCAN+rVV10": -0.48, "rev-vdW-DF2": -0.41, "RPBE-D3": -0.42, "HSE06-D3": -0.52, "ωB97M-V": -0.52}, {"member": "AlCl3", "note": "0.9 per nm²; Al partly bonded to the surface's C at 2.44 Å; counted from the monomer, though its vapour can be largely dimers; its class is unchecked against measurements", "r²SCAN+rVV10": -0.6, "rev-vdW-DF2": -0.49, "RPBE-D3": -0.5, "HSE06-D3": -0.68, "ωB97M-V": -0.62}], "agreement": {"margin": 0.05, "all methods": {"on_each_member's_sign": {"agree": 3, "disagree": 0}, "on_each_pair's_order": {"agree": 2, "disagree": 0, "too_close_to_tell": 1}}, "rev-vdW-DF2 against r²SCAN+rVV10": {"on_each_member's_sign": {"agree": 3, "disagree": 0}, "on_each_pair's_order": {"agree": 2, "disagree": 0, "too_close_to_tell": 1}, "mean_difference": 0.08, "mean_absolute_difference_as_percent_of_the_mean_size": 15.6, "mean_absolute_difference_in_changes_between_members_as_percent_of_their_mean_size": 35.7}, "RPBE-D3 against r²SCAN+rVV10": {"on_each_member's_sign": {"agree": 3, "disagree": 0}, "on_each_pair's_order": {"agree": 2, "disagree": 0, "too_close_to_tell": 1}, "mean_difference": 0.07, "mean_absolute_difference_as_percent_of_the_mean_size": 13.6, "mean_absolute_difference_in_changes_between_members_as_percent_of_their_mean_size": 35.7}, "HSE06-D3 against r²SCAN+rVV10": {"on_each_member's_sign": {"agree": 3, "disagree": 0}, "on_each_pair's_order": {"agree": 2, "disagree": 0, "too_close_to_tell": 1}, "mean_difference": -0.05, "mean_absolute_difference_as_percent_of_the_mean_size": 9.7, "mean_absolute_difference_in_changes_between_members_as_percent_of_their_mean_size": 35.7}, "ωB97M-V against r²SCAN+rVV10": {"on_each_member's_sign": {"agree": 3, "disagree": 0}, "on_each_pair's_order": {"agree": 2, "disagree": 0, "too_close_to_tell": 1}, "mean_difference": -0.0367, "mean_absolute_difference_as_percent_of_the_mean_size": 7.1, "mean_absolute_difference_in_changes_between_members_as_percent_of_their_mean_size": 21.4}}}]}